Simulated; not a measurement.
{"material": "Pna2₁ ZnGeN₂(010) on Cm AlGa₃N₄(010) [wurtzite (11-20)]", "family": "junctions of semiconductors and insulators", "design": {"substrate": "AlGa3N4", "film": "ZnGeN2", "fit": 1}, "method": "One abrupt interface between two stoichiometric slabs in vacuum, at 0 K, with the film strained to the substrate. Indices are on the axes of each space group's standard setting. Each crystal was relaxed beforehand in r²SCAN+rVV10 in VASP. The learned potential PET-MAD ranked its faces and endings, and with D3 chose the arrangement, and but for magnetic metals and some other magnets set the film's thinning and inner displacements and each slab's far face, which DFT holds as they are. r²SCAN+rVV10 in our DFT code (PAW, 480 eV, dipole correction) relaxed up to 6 Å on each side of the interface, and the same atoms of each slab alone, for up to three pairs of endings. The values are those of the pair with the highest work of separation less the cost of its two cuts, which is the potential's less what the bare slabs gain in DFT. Band edges are those of the unstrained bulk crystals in HSE06, plus any spin–orbit shift from r²SCAN in VASP, lined up by the atoms' potentials in each slab's middle, and followed to the interface along any field there.", "check_against_measurements": {"summary": "The valence offsets were compared with published measurements on 103 pairs, whatever face was measured, and the conduction offsets on 40, many of them derived from measured gaps. They were 0.91 and 0.93 eV off (root mean square). Half of the valence offsets were within 0.38 eV, but 19 missed by over 1 eV, and the worst by 3.9 eV. Sorted afterwards, those with a face that is said to be made neutral by a partly filled plane, or with a warning of a field, did no better than predicting no change, and those with a gap of over 6 eV were about 1.2 eV off. The work and the dipole are unchecked. About a fifth of the library was added after this comparison: most of its magnets, ordered alloys and semimetals, every crystal of over 24 atoms, and those with Pr, Nd or a noble gas.", "properties": {"valence offset": {"bar": "missed, with a mean error in a change of 0.92 eV, against a bar of 0.35 and 1.76 for predicting no change", "least_change_taken_as_resolved": "0.95 eV"}, "conduction offset": {"bar": "missed, with a mean error in a change of 0.70 eV, against a bar of 0.35 and 1.42 for predicting no change", "least_change_taken_as_resolved": "0.95 eV"}}}, "known_limit": "Our DFT code often warns that a k-mesh, which is shifted off Γ, lacks the crystal's symmetry. For 107 bulk crystals with that warning, the HSE06 gaps were within 0.1 eV of VASP's. Its effect on the slabs is untested.", "warnings": ["AlGa₃N₄ is a small ordered cell, which stands for a crystal whose mixed atoms are usually disordered. Its gap and band edges may differ from a random one's by a few tenths of an eV.", "Nothing tests how far the two crystals would react in time, or whether this interface could be grown. Other faces, endings or oxygen contents can give very different values."], "substrate": {"formula": "AlGa3N4", "space_group": "Cm", "lattice_lengths_A": [11.642, 3.161, 5.475], "face": "(010)", "cells_in_the_ending": 1, "outer_planes_before_relaxing": "AlGa₃N₄, AlGa₃N₄ at 1.6 Å", "on_the_relaxed_bare_face": "each element's outermost atom lies at a depth of 0.0 Å for N, 0.2 Å for Ga and 0.3 Å for Al", "hse06_gap_eV": 3.73, "r2scan_rvv10_gap_without_spin_orbit_coupling_eV": 2.87, "spin_orbit_coupling_included": true, "bare_ionisation_energy_eV": 6.68, "bare_electron_affinity_eV": 2.95}, "film": {"formula": "ZnGeN2", "space_group": "Pna2_1", "lattice_lengths_A": [5.439, 6.42, 5.182], "face": "(010)", "cells_in_the_ending": 1, "outer_planes_before_relaxing": "ZnGeN₂, ZnGeN₂ at 1.7 Å", "on_the_relaxed_bare_face": "each element's outermost atom lies at a depth of 0.0 Å for N, 0.3 Å for Zn and 0.4 Å for Ge", "note": "The lattice lengths are the unstrained crystal's, and the bare levels the strained film's.", "hse06_gap_eV": 3.26, "r2scan_rvv10_gap_without_spin_orbit_coupling_eV": 2.27, "spin_orbit_coupling_included": true, "bare_ionisation_energy_eV": 6.96, "bare_electron_affinity_eV": 3.69}, "fit": "2 cells of ZnGeN₂(010) on 1 of AlGa₃N₄(010), with [100] along [001], in 56.3 Å² and 192 atoms; the film is strained by +0.7% and −0.9% in the plane and +0.1% along its normal", "values": {"valence_offset_eV": 0.01, "conduction_offset_eV": -0.46, "work_of_separation_J_per_m2": 4.29, "shortest_distance_across_A": 1.89, "interface_dipole_eV": 0.28, "alignment": "between types I and II, as the two valence edges are nearly level"}, "standard_errors": {"work_of_separation_J_per_m2": 0.01, "interface_dipole_eV": 0.01, "shortest_distance_across_A": 0.02}, "definitions": {"valence_offset_eV": "The film's valence edge less the substrate's.", "conduction_offset_eV": "The film's conduction edge less the substrate's.", "work_of_separation_J_per_m2": "The energy to part the interface into two relaxed slabs, with the film still strained.", "shortest_distance_across_A": "The shortest distance between an atom of the substrate and one of the film.", "interface_dipole_eV": "How far joining raises the film's levels against the substrate's, from where a common vacuum level puts them.", "standard_errors": "Rough allowances for tied endings, a field in a slab, charge in r²SCAN's bands or a semimetal's gap on the k-mesh. They aren't statistical, and leave out the method's own error."}, "search": ["the learned potential PET-MAD, with D3's dispersion, relaxed 64 placings of 2 pairs of endings, and has a work of separation of 4.25 J/m² for this one", "AlGa₃N₄ ends, before relaxing and in one cell of its face, in AlGa₃N₄, AlGa₃N₄ at 1.6 Å", "ZnGeN₂ ends, before relaxing and in one cell of its face, in ZnGeN₂, ZnGeN₂ at 1.7 Å", "AlGa₃N₄'s indices are on its ordered cell's axes, and its (010) is the (11-20) face of its parent wurtzite"], "other_endings": ["in the same DFT with ZnGeN₂ ending in another arrangement of the same planes, which ranks 0.04 J/m² behind: valence offset +0.02 eV, conduction offset −0.45 eV, dipole +0.26 eV and work of separation 4.30 J/m², with a bare ionisation energy of 6.92 eV for ZnGeN₂ and N–Al nearest across (its joined cell's furthest atom, of N, moved 0.14 Å)", "another pair of endings ties with the first, in this ranking or in the potential's alone, so its values could have come first"], "bonding": "shortest distance across 1.89 Å (Ge–N, the film's atom first); contacts within 1.17 times their covalent radii and 0.7 Å of both atoms' shortest: Ge–N 3.6 per nm² at 1.89 Å, N–Ga 5.3 per nm² at 1.91–1.97 Å, N–Al 1.8 per nm² at 1.92 Å, Zn–N 3.6 per nm² at 1.99–2.00 Å", "structure": {"cell_A": [[5.475, 0.0, 0.0], [0.001, 10.274, 0.0], [0.0, 0.0, 50.4]], "symbols": "Ga Ga Ga Al N N N N Ga Ga Ga Al N N N N Ga Ga Ga Al N N N N Ga Ga Ga Al N N N N Ga Ga Ga Al N N N N Ga Ga Ga Al N N N N Ga Ga Ga Al N N N N Ga Ga Ga Al N N N N Ga Ga Ga Al N N N N Ga Ga Ga Al N N N N Ga Ga Ga Al N N N N Ga Ga Ga Al N N N N N Ge Zn N N Zn Ge N N Ge Zn N N Zn Ge N N Ge Zn N N Zn Ge N N Ge Zn N N Zn Ge N N Ge Zn N N Zn Ge N N Ge Zn N N Zn Ge N N Ge Zn N N Zn Ge N N Ge Zn N N Zn Ge N N Ge Zn N N Zn Ge N N Ge Zn N N Zn Ge N N Ge Zn N N Zn Ge N N Ge Zn N N Zn Ge N", "substrate_atoms": 96, "positions_from_the_learned_potential_A": [[2.54, 5.03, 7.06], [1.08, 2.45, 7.07], [2.56, 10.17, 7.06], [1.09, 7.61, 7.09], [2.76, 3.22, 6.92], [0.88, 0.65, 6.81], [2.71, 8.36, 6.86], [0.9, 5.85, 6.85], [5.45, 0.0, 8.38], [3.67, 7.72, 8.39], [5.46, 5.15, 8.38], [3.66, 2.59, 8.41], [0.04, 8.32, 8.44], [3.65, 5.78, 8.42], [5.44, 3.2, 8.43], [3.65, 0.69, 8.42], [2.73, 5.14, 10.03], [0.92, 2.58, 10.03], [2.74, 0.01, 10.03], [0.92, 7.72, 10.03], [2.78, 3.17, 10.02], [0.9, 0.63, 10.0], [2.71, 8.34, 10.01], [0.91, 5.81, 10.0], [5.48, 10.27, 11.59], [3.65, 7.72, 11.59], [0.01, 5.16, 11.59], [3.65, 2.59, 11.59], [0.04, 8.31, 11.59], [3.65, 5.77, 11.59], [5.44, 3.21, 11.59], [3.66, 0.69, 11.59], [2.74, 5.14, 13.17], [0.91, 2.58, 13.17], [2.75, 0.02, 13.17], [0.92, 7.72, 13.17], [2.78, 3.17, 13.17], [0.91, 0.64, 13.17], [2.7, 8.34, 13.17], [0.92, 5.83, 13.17], [5.48, 10.27, 14.75], [3.65, 7.72, 14.75], [0.01, 5.16, 14.75], [3.65, 2.59, 14.75], [0.04, 8.31, 14.75], [3.65, 5.77, 14.75], [5.44, 3.21, 14.75], [3.66, 0.69, 14.75], [2.74, 5.14, 16.33], [0.91, 2.58, 16.33], [2.75, 0.02, 16.33], [0.92, 7.72, 16.33], [2.78, 3.17, 16.33], [0.91, 0.64, 16.33], [2.7, 8.34, 16.33], [0.92, 5.83, 16.33], [5.48, 10.27, 17.91], [3.65, 7.72, 17.91], [0.01, 5.16, 17.91], [3.65, 2.59, 17.91], [0.04, 8.31, 17.91], [3.65, 5.77, 17.91], [5.44, 3.21, 17.91], [3.66, 0.69, 17.91], [2.74, 5.14, 19.49], [0.92, 2.58, 19.48], [2.75, 0.02, 19.49], [0.92, 7.72, 19.48], [2.78, 3.18, 19.49], [0.92, 0.64, 19.49], [2.71, 8.34, 19.49], [0.92, 5.82, 19.49], [0.0, 10.27, 21.06], [3.66, 7.73, 21.07], [0.01, 5.15, 21.06], [3.66, 2.59, 21.07], [0.04, 8.32, 21.04], [3.65, 5.78, 21.08], [5.44, 3.21, 21.05], [3.66, 0.69, 21.08], [2.73, 5.14, 22.64], [0.91, 2.59, 22.64], [2.73, 0.02, 22.64], [0.91, 7.72, 22.63], [2.77, 3.18, 22.65], [0.91, 0.65, 22.63], [2.69, 8.35, 22.65], [0.92, 5.83, 22.63], [0.03, 10.26, 24.22], [3.68, 7.74, 24.2], [0.04, 5.12, 24.21], [3.68, 2.61, 24.2], [0.0, 8.34, 24.12], [3.64, 5.78, 24.27], [5.42, 3.21, 24.16], [3.65, 0.69, 24.27], [3.67, 5.71, 43.59], [5.23, 5.06, 43.15], [3.78, 2.44, 43.28], [0.07, 3.31, 43.31], [0.85, 5.87, 41.94], [2.72, 5.14, 41.9], [0.9, 7.73, 41.84], [2.66, 3.13, 41.73], [5.41, 3.12, 40.31], [3.62, 7.71, 40.22], [0.01, 5.15, 40.17], [3.57, 5.86, 40.14], [2.84, 3.29, 38.71], [0.93, 2.59, 38.63], [2.79, 5.15, 38.61], [1.01, 5.7, 38.52], [3.75, 5.7, 37.11], [0.05, 5.15, 37.01], [3.67, 2.59, 37.0], [0.11, 3.29, 36.92], [0.84, 5.86, 35.5], [2.75, 5.15, 35.41], [0.89, 7.72, 35.4], [2.67, 3.13, 35.3], [5.4, 3.13, 33.9], [3.63, 7.72, 33.8], [0.01, 5.15, 33.79], [3.57, 5.86, 33.7], [2.84, 3.29, 32.28], [0.93, 2.59, 32.2], [2.79, 5.15, 32.18], [1.01, 5.7, 32.09], [3.75, 5.7, 30.68], [0.05, 5.15, 30.59], [3.66, 2.59, 30.57], [0.1, 3.3, 30.5], [0.84, 5.86, 29.09], [2.74, 5.16, 28.99], [0.88, 7.72, 28.99], [2.66, 3.14, 28.87], [5.4, 3.13, 27.5], [3.63, 7.71, 27.39], [0.01, 5.15, 27.39], [3.58, 5.86, 27.29], [2.88, 3.28, 25.81], [0.89, 2.57, 25.79], [2.74, 5.17, 25.8], [1.01, 5.7, 25.76], [3.67, 0.57, 43.59], [5.23, 10.19, 43.15], [3.78, 7.58, 43.28], [0.07, 8.45, 43.31], [0.85, 0.74, 41.94], [2.72, 0.01, 41.9], [0.9, 2.59, 41.84], [2.67, 8.26, 41.73], [5.41, 8.26, 40.31], [3.62, 2.57, 40.22], [0.01, 0.02, 40.17], [3.57, 0.72, 40.14], [2.84, 8.43, 38.71], [0.93, 7.73, 38.63], [2.79, 0.01, 38.61], [1.01, 0.56, 38.52], [3.75, 0.56, 37.11], [0.05, 0.02, 37.01], [3.67, 7.73, 37.0], [0.11, 8.43, 36.92], [0.84, 0.72, 35.5], [2.75, 0.02, 35.41], [0.89, 2.58, 35.4], [2.67, 8.26, 35.3], [5.4, 8.26, 33.9], [3.63, 2.58, 33.8], [0.01, 0.02, 33.79], [3.57, 0.72, 33.7], [2.84, 8.43, 32.28], [0.93, 7.73, 32.2], [2.79, 0.01, 32.18], [1.01, 0.56, 32.09], [3.75, 0.56, 30.68], [0.05, 0.01, 30.59], [3.67, 7.73, 30.58], [0.1, 8.43, 30.5], [0.84, 0.73, 29.09], [2.74, 0.02, 28.99], [0.88, 2.58, 28.99], [2.66, 8.27, 28.88], [5.4, 8.27, 27.5], [3.63, 2.58, 27.39], [0.01, 0.01, 27.39], [3.58, 0.73, 27.3], [2.86, 8.44, 25.85], [0.89, 7.71, 25.78], [2.74, 0.05, 25.8], [1.0, 0.57, 25.76]], "relaxed_positions_A": [[2.54, 5.03, 7.06], [1.08, 2.45, 7.07], [2.56, 10.17, 7.06], [1.09, 7.61, 7.09], [2.76, 3.22, 6.92], [0.88, 0.65, 6.81], [2.71, 8.36, 6.86], [0.9, 5.85, 6.85], [5.45, 0.0, 8.38], [3.67, 7.72, 8.39], [5.46, 5.15, 8.38], [3.66, 2.59, 8.41], [0.04, 8.32, 8.44], [3.65, 5.78, 8.42], [5.44, 3.2, 8.43], [3.65, 0.69, 8.42], [2.73, 5.14, 10.03], [0.92, 2.58, 10.03], [2.74, 0.01, 10.03], [0.92, 7.72, 10.03], [2.78, 3.17, 10.02], [0.9, 0.63, 10.0], [2.71, 8.34, 10.01], [0.91, 5.81, 10.0], [5.48, 10.27, 11.59], [3.65, 7.72, 11.59], [0.01, 5.16, 11.59], [3.65, 2.59, 11.59], [0.04, 8.31, 11.59], [3.65, 5.77, 11.59], [5.44, 3.21, 11.59], [3.66, 0.69, 11.59], [2.74, 5.14, 13.17], [0.91, 2.58, 13.17], [2.75, 0.02, 13.17], [0.92, 7.72, 13.17], [2.78, 3.17, 13.17], [0.91, 0.64, 13.17], [2.7, 8.34, 13.17], [0.92, 5.83, 13.17], [5.48, 10.27, 14.75], [3.65, 7.72, 14.75], [0.01, 5.16, 14.75], [3.65, 2.59, 14.75], [0.04, 8.31, 14.75], [3.65, 5.77, 14.75], [5.44, 3.21, 14.75], [3.66, 0.69, 14.75], [2.74, 5.14, 16.33], [0.91, 2.58, 16.33], [2.75, 0.02, 16.33], [0.92, 7.72, 16.33], [2.78, 3.17, 16.33], [0.91, 0.64, 16.33], [2.7, 8.34, 16.33], [0.92, 5.83, 16.33], [5.48, 10.27, 17.91], [3.65, 7.72, 17.91], [0.01, 5.16, 17.91], [3.65, 2.59, 17.91], [0.04, 8.31, 17.91], [3.65, 5.77, 17.91], [5.44, 3.21, 17.91], [3.66, 0.69, 17.91], [2.74, 5.14, 19.5], [0.92, 2.58, 19.49], [2.75, 0.02, 19.49], [0.92, 7.72, 19.48], [2.78, 3.18, 19.49], [0.92, 0.64, 19.49], [2.71, 8.34, 19.49], [0.92, 5.82, 19.49], [0.0, 10.27, 21.06], [3.66, 7.72, 21.07], [0.01, 5.15, 21.06], [3.66, 2.59, 21.07], [0.04, 8.31, 21.04], [3.65, 5.78, 21.08], [5.44, 3.21, 21.05], [3.66, 0.69, 21.08], [2.73, 5.14, 22.65], [0.91, 2.58, 22.64], [2.73, 0.02, 22.65], [0.91, 7.72, 22.63], [2.77, 3.18, 22.65], [0.91, 0.64, 22.63], [2.7, 8.34, 22.65], [0.92, 5.82, 22.63], [0.03, 10.26, 24.23], [3.68, 7.74, 24.21], [0.04, 5.12, 24.22], [3.68, 2.61, 24.21], [0.0, 8.34, 24.12], [3.65, 5.78, 24.27], [5.42, 3.21, 24.16], [3.64, 0.68, 24.27], [3.67, 5.71, 43.61], [5.23, 5.06, 43.16], [3.77, 2.45, 43.3], [0.06, 3.32, 43.33], [0.85, 5.88, 41.95], [2.71, 5.15, 41.91], [0.89, 7.73, 41.85], [2.66, 3.13, 41.75], [5.4, 3.13, 40.33], [3.62, 7.72, 40.23], [0.0, 5.16, 40.19], [3.56, 5.86, 40.15], [2.84, 3.3, 38.73], [0.93, 2.6, 38.64], [2.79, 5.16, 38.63], [1.01, 5.7, 38.53], [3.74, 5.7, 37.12], [0.05, 5.16, 37.03], [3.66, 2.59, 37.02], [0.1, 3.3, 36.93], [0.83, 5.86, 35.51], [2.75, 5.16, 35.43], [0.89, 7.72, 35.42], [2.66, 3.13, 35.32], [5.4, 3.13, 33.91], [3.62, 7.72, 33.81], [0.01, 5.16, 33.8], [3.57, 5.86, 33.72], [2.84, 3.3, 32.3], [0.93, 2.6, 32.21], [2.79, 5.16, 32.2], [1.01, 5.7, 32.11], [3.74, 5.7, 30.69], [0.05, 5.15, 30.61], [3.66, 2.59, 30.59], [0.1, 3.3, 30.51], [0.84, 5.87, 29.11], [2.74, 5.16, 29.0], [0.88, 7.71, 29.0], [2.65, 3.14, 28.88], [5.39, 3.13, 27.51], [3.63, 7.71, 27.4], [0.01, 5.15, 27.4], [3.58, 5.86, 27.3], [2.88, 3.28, 25.82], [0.89, 2.58, 25.8], [2.74, 5.17, 25.81], [1.0, 5.7, 25.76], [3.67, 0.58, 43.61], [5.23, 10.2, 43.16], [3.77, 7.58, 43.3], [0.06, 8.45, 43.33], [0.85, 0.74, 41.95], [2.71, 0.01, 41.91], [0.89, 2.6, 41.85], [2.66, 8.27, 41.75], [5.4, 8.26, 40.33], [3.62, 2.58, 40.23], [0.0, 0.02, 40.19], [3.56, 0.72, 40.15], [2.84, 8.44, 38.73], [0.93, 7.73, 38.64], [2.79, 0.02, 38.63], [1.01, 0.57, 38.53], [3.74, 0.56, 37.12], [0.05, 0.02, 37.03], [3.67, 7.73, 37.02], [0.1, 8.43, 36.93], [0.83, 0.73, 35.51], [2.75, 0.02, 35.43], [0.89, 2.58, 35.42], [2.66, 8.27, 35.32], [5.4, 8.27, 33.91], [3.62, 2.58, 33.81], [0.01, 0.02, 33.8], [3.57, 0.73, 33.72], [2.84, 8.44, 32.3], [0.93, 7.73, 32.21], [2.79, 0.02, 32.2], [1.01, 0.57, 32.11], [3.74, 0.56, 30.69], [0.05, 0.01, 30.61], [3.66, 7.73, 30.59], [0.1, 8.43, 30.51], [0.84, 0.73, 29.11], [2.74, 0.02, 29.0], [0.88, 2.58, 29.0], [2.66, 8.27, 28.88], [5.4, 8.27, 27.51], [3.63, 2.58, 27.4], [0.01, 0.01, 27.4], [3.58, 0.73, 27.3], [2.86, 8.44, 25.85], [0.9, 7.71, 25.8], [2.74, 0.05, 25.81], [1.0, 0.57, 25.76]], "largest_force_eV_per_A": 0.059}, "run_times": ["structure search with the learned potential PET-MAD and D3 (192 atoms): 584 s on 16 vCPUs (AMD EPYC).", "r²SCAN+rVV10 potentials and edges of a bulk crystal in our DFT code, 2 runs (8 to 16 atoms): 8 to 10 s each on 16 vCPUs (AMD EPYC, Intel Xeon).", "HSE06 band edges of a bulk crystal in our DFT code, 2 runs (8 to 16 atoms): 14 to 16 s each on 16 vCPUs (AMD EPYC, Intel Xeon).", "r²SCAN+rVV10 relaxation of a slab in our DFT code, 5 runs (96 to 192 atoms): 55 to 606 s each on 16 vCPUs (AMD EPYC, Intel Xeon).", "r²SCAN+rVV10 single point of a slab in our DFT code, 5 runs (96 to 192 atoms): 50 to 144 s each on 16 vCPUs (AMD EPYC, Intel Xeon)."]}